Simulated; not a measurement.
{"title": "Diffusion of Ru through NbC, as an interstitial", "series": ["Guests in NbC, between the sites", "Ru in conducting carbides, between the sites"], "method": "Plane-wave PAW DFT in our DFT code, in a neutral periodic cell of the ideal crystal, of fixed size, at 0 K, with no zero-point energy or spin–orbit coupling. The learned potential PET-OMat-S 1.0 proposed starting structures, and gives none of the values. r²SCAN relaxed them with quicker settings: a 2×2×2 k-mesh, a smearing of 0.2 eV, coarser grids, larger cores for a host's late metals, and plane waves that fade out around 390 eV. r²SCAN's energies are single points at those structures, on a 5×5×5 mesh (interpolated from a coarser one) with that cutoff at 450 eV and a search for lower electronic and magnetic states, and are extrapolated from a smearing of 0.1 eV to none. PBEsol, RPBE and optB86b-vdW gave single points on the coarse mesh, with spin only where r²SCAN has moments and with those structures stretched to each one's own lattice, and take r²SCAN's correction for the mesh. HSE06 did likewise at r²SCAN's lattice, for r²SCAN's lowest form and highest saddle alone, though a hybrid on so coarse a mesh is unreliable in a conductor.", "search": "The potential found 5 forms and tried 54 paths between them. r²SCAN then made 9 relaxations, screened the saddles that could matter by single points, and made 4 climbing-image elastic bands, from bent starts. No saddle's vibrations were calculated. The search lets the guest push out a host atom that stays near, but adds no other defect to the ideal crystal. This is diffusion through the perfect lattice, while in a real film grain boundaries are often much faster.", "definitions": "The migration barrier is the highest saddle of the lowest path found on which the guest can travel without end, over the defect's lowest form. The highest saddle over the guest's own element is the solution energy plus the barrier. The guest comes from hexagonal close-packed Ru. The host's formation energy takes its carbon from diamond. A relaxation volume is by how much the defect would swell a free crystal, and directions are on the conventional cell's three axes.", "known_errors": "Interstitials' barriers in compounds haven't been checked against measurements. In tests, a final mesh 1.6 times as dense moved 9 barriers by 0.01 eV on average (0.4% of their size, and 0.03 eV at most), and 21 vacancies' formation energies by 0.03 eV on average (1.4% of their size, and 0.13 eV at most). Cells of twice the size moved 14 barriers by 0.09 eV on average (3.0% of their size, and 0.39 eV at most), and 12 vacancies' formation energies by 0.07 eV on average (2.3% of their size, and 0.29 eV at most). VASP in our DFT code's place moved 7 barriers by 0.01 eV on average (0.3% of their size, and 0.02 eV at most), and 4 vacancies' formation energies by 0.01 eV on average (0.3% of their size, and 0.02 eV at most). The search can miss a lower path or form. Of 53 routes that a test searched again, twice as hard and with other potentials, 4 ended with a saddle or a resting form over 0.1 eV lower, and 2 with one that much higher, by up to 23% of the barrier. ", "host": {"name": "NbC", "structure": "rock salt", "space_group": "Fm-3m (225)", "r²SCAN lattice constants, Å": [4.482, 4.482, 4.482], "r²SCAN bulk modulus, GPa": 311, "supercell": "128 sites, at least 12.68 Å from their images", "formation energy, eV per atom": {"r²SCAN": -0.69, "PBEsol": -0.63, "RPBE": -0.61, "optB86b-vdW": -0.65}, "r²SCAN mean Bader charges, e": {"Nb": 1.85, "C": -1.85}, "r²SCAN chemical potentials, in eV from the pure elements'": {"Nb-rich (where C vacancies cost nothing)": {"Nb": -1.32, "C": -0.06}, "C-rich": {"Nb": -1.38, "C": 0.0}}}, "values": {"migration barrier, eV": {"r²SCAN": 1.1, "PBEsol": 1.03, "RPBE": 1.07, "optB86b-vdW": 1.02, "HSE06": 1.1}, "solution energy, eV": {"r²SCAN": 7.62, "PBEsol": 7.98, "RPBE": 7.51, "optB86b-vdW": 7.84}, "highest saddle over the guest's own element, eV": {"r²SCAN": 8.73, "PBEsol": 9.01, "RPBE": 8.58, "optB86b-vdW": 8.86}, "directions": "That barrier is for travel in all three dimensions.", "agreement": "r²SCAN, PBEsol, RPBE and optB86b-vdW put the migration barrier from 1.02 to 1.10 eV, a spread of 7% of r²SCAN's value."}, "rates": {"about": "Each is log₁₀ of a rate in s⁻¹, as ν exp(−E/kT) with that functional's energy. ν is 4.2 THz, the frequency in a sine-shaped well of the limiting hop's r²SCAN height, length and mass. That leaves out the entropy and the number of equivalent hops, which can add two or more decades, and an error of 0.1 eV is 0.75 decades at 400 °C.", "one interstitial's passages over the highest saddle": {"100 °C": {"r²SCAN": -2.3, "PBEsol": -1.3, "RPBE": -1.8, "optB86b-vdW": -1.2}, "400 °C": {"r²SCAN": 4.4, "PBEsol": 4.9, "RPBE": 4.6, "optB86b-vdW": 5.0}, "800 °C": {"r²SCAN": 7.4, "PBEsol": 7.8, "RPBE": 7.6, "optB86b-vdW": 7.8}}}, "the lowest form, in r²SCAN": {"form": "The guest lies off the sites, 1.49 Å from the nearest. Empty or shared site: Nb (1.5 Å from the guest). An atom of Nb (2.2 Å from the guest) lies off the sites, 2.04 Å from an atom of C.", "guest's nearest atoms' distances, Å": {"C": [1.99, 1.99, 1.99, 2.35], "Nb": [2.2, 2.47, 2.47, 2.47]}, "guest's Bader charge, e": 0.06, "guest's Bader volume, Å³": 12.1, "guest's moment, μB": 0.0, "relaxation volume, Å³": 23.5, "atoms around the guest (x y z from it, Å)": "C -1.55 0.88 0.88; C 0.88 0.88 -1.55; C 0.88 -1.55 0.88; Nb 1.27 1.27 1.27; C -1.36 -1.36 -1.36; Nb -1.59 1.02 -1.59; Nb -1.59 -1.59 1.02; Nb 1.02 -1.59 -1.59; C 0.89 3.24 0.89; C 0.89 0.89 3.24; C 3.24 0.89 0.89"}, "the highest saddle, in r²SCAN": {"on a hop in which": "the guest moves 1.72 Å", "guest's nearest atoms' distances, Å": {"C": [1.93, 1.93, 2.5], "Nb": [2.1, 2.42]}, "guest's Bader charge, e": -0.04, "guest's Bader volume, Å³": 12.7, "guest's moment, μB": 0.0, "relaxation volume, Å³": 22.7, "atoms around the guest (x y z from it, Å)": "C -0.90 1.70 0.00; C 1.70 -0.90 0.00; Nb -1.48 -1.48 0.00; Nb 1.71 1.71 0.01; C -0.88 -0.88 2.17; C -0.89 -0.89 -2.17; Nb -0.83 1.46 -2.22; Nb 1.46 -0.83 -2.22; Nb -0.83 1.45 2.22; Nb 1.45 -0.83 2.22; C 1.46 1.46 -2.23; C 1.46 1.46 2.24; Nb -3.12 1.45 0.00; Nb 1.45 -3.12 0.00; C -0.80 -3.35 0.00; C -3.35 -0.80 0.00"}, "path": {"about": "Energies here are r²SCAN's with the quicker settings, over form A, which is the lowest with the final ones. These hops can be repeated without end, and each round advances the guest by 2.24 Å along [1 0 0] on average.", "forms": {"A": {"energy, eV": 0.0, "form": "The guest lies off the sites, 1.49 Å from the nearest. Empty or shared site: Nb (1.5 Å from the guest). An atom of Nb (2.2 Å from the guest) lies off the sites, 2.04 Å from an atom of C."}}, "hops": [{"from": "A", "to": "A", "in which": "the guest moves 1.72 Å", "top, eV": 1.11}, {"from": "A", "to": "A", "in which": "the guest moves 0.73 Å", "top, eV": 0.06}]}, "notes_on_the_results": {"doubts": ["In PBEsol and RPBE, unlike r²SCAN, this ideal crystal would gain by forming vacancies or its elements at any chemical potentials, so they have no values at the limits. In PBEsol that may come only from a slight distortion of the perfect supercell."]}, "run_times": ["r²SCAN relaxation of the perfect supercell, in our DFT code (128 atoms): 99 s on 16 vCPUs (AMD EPYC).", "r²SCAN single points at the full cutoff, on the fine mesh with a search for lower electronic states, and on the coarse mesh, in our DFT code, 3 runs (128 to 129 atoms): 531 to 880 s each on 16 vCPUs (AMD EPYC).", "single points in PBEsol, RPBE, optB86b-vdW, in our DFT code, 2 runs (128 to 129 atoms): 107 to 481 s each on 8 vCPUs (AMD EPYC, Intel Xeon).", "relaxations of a reference crystal or molecule in each functional, in our DFT code, 8 runs (1 to 8 atoms): 4 to 13 s each on 8 vCPUs (AMD EPYC).", "a search for forms and paths with the learned potential PET-OMat-S 1.0, which only proposes structures (129 atoms): 710 s on 8 vCPUs (AMD EPYC).", "a stretch of the search for the lowest path, which is many r²SCAN relaxations and elastic bands, in our DFT code, 2 runs (129 atoms): 3 to 3,150 s each on 16 vCPUs (AMD EPYC).", "single points in HSE06, in our DFT code (129 atoms): 51 s on one H200."]}